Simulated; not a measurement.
{"material": "I-42m Cu₂HgSiTe₄(001) on R-3m NaYS₂(10-14)", "family": "junctions of semiconductors and insulators", "design": {"substrate": "NaYS2", "film": "Cu2HgSiTe4", "fit": 1}, "method": "One abrupt interface between two stoichiometric slabs in vacuum, at 0 K, with the film strained to the substrate. Indices are on the axes of each space group's standard setting. Each crystal was relaxed beforehand in r²SCAN+rVV10 in VASP. The learned potential PET-MAD ranked its faces and endings, and with D3 chose the arrangement, and but for magnetic metals and some other magnets set the film's thinning and inner displacements and each slab's far face, which DFT holds as they are. r²SCAN+rVV10 in our DFT code (PAW, 480 eV, dipole correction) relaxed up to 6 Å on each side of the interface, and the same atoms of each slab alone, for up to three pairs of endings. The values are those of the pair with the highest work of separation less the cost of its two cuts, which is the potential's less what the bare slabs gain in DFT. Band edges are those of the unstrained bulk crystals in HSE06, plus any spin–orbit shift from r²SCAN in VASP, lined up by the atoms' potentials in each slab's middle, and followed to the interface along any field there.", "check_against_measurements": {"summary": "The valence offsets were compared with published measurements on 103 pairs, whatever face was measured, and the conduction offsets on 40, many of them derived from measured gaps. They were 0.91 and 0.93 eV off (root mean square). Half of the valence offsets were within 0.38 eV, but 19 missed by over 1 eV, and the worst by 3.9 eV. Sorted afterwards, those with a face that is said to be made neutral by a partly filled plane, or with a warning of a field, did no better than predicting no change, and those with a gap of over 6 eV were about 1.2 eV off. The work and the dipole are unchecked. About a fifth of the library was added after this comparison: most of its magnets, ordered alloys and semimetals, every crystal of over 24 atoms, and those with Pr, Nd or a noble gas.", "properties": {"valence offset": {"bar": "missed, with a mean error in a change of 0.92 eV, against a bar of 0.35 and 1.76 for predicting no change", "least_change_taken_as_resolved": "0.95 eV"}, "conduction offset": {"bar": "missed, with a mean error in a change of 0.70 eV, against a bar of 0.35 and 1.42 for predicting no change", "least_change_taken_as_resolved": "0.95 eV"}}}, "warnings": ["Spin–orbit coupling may close or invert Cu₂HgSiTe₄'s gap, which these edges don't allow for, so they may be out by a few tenths of an eV.", "Nothing tests how far the two crystals would react in time, or whether this interface could be grown. Other faces, endings or oxygen contents can give very different values."], "caution": "Some of these results are doubtful; see the notes after them.", "substrate": {"formula": "NaYS2", "space_group": "R-3m", "lattice_lengths_A": [3.959, 3.959, 19.667], "face": "(10-14)", "cells_in_the_ending": 1, "outer_planes_before_relaxing": "NaYS₂, NaYS₂ at 2.9 Å", "on_the_relaxed_bare_face": "each element's outermost atom lies at a depth of 0.0 Å for S, 0.1 Å for Na and 0.3 Å for Y", "hse06_gap_eV": 3.18, "r2scan_rvv10_gap_without_spin_orbit_coupling_eV": 2.63, "spin_orbit_coupling_included": true, "bare_ionisation_energy_eV": 5.79, "bare_electron_affinity_eV": 2.6}, "film": {"formula": "Cu2HgSiTe4", "space_group": "I-42m", "lattice_lengths_A": [6.121, 6.121, 11.793], "face": "(001)", "cells_in_the_ending": 1, "outer_planes_before_relaxing": "Cu, Te₂ at 1.4 Å, HgSi at 2.9 Å (the cut goes through a plane of Cu₂, and leaves it partly filled, with Cu)", "on_the_relaxed_bare_face": "each element's outermost atom lies at a depth of 0.0 Å for Cu, 0.0 Å for Te, 1.5 Å for Hg and 1.6 Å for Si", "note": "The lattice lengths are the unstrained crystal's, and the bare levels the strained film's.", "hse06_gap_eV": 0.69, "r2scan_rvv10_gap_without_spin_orbit_coupling_eV": 0.3, "spin_orbit_coupling_included": true, "bare_ionisation_energy_eV": 4.84, "bare_electron_affinity_eV": 4.15}, "fit": "4 cells of Cu₂HgSiTe₄(001) on 5 of NaYS₂(10-14), with [1-10] along [3-2-1-1], in 158.2 Å² and 268 atoms; the film is strained by +3.2% and +2.2% in the plane and −3.8% along its normal", "values": {"valence_offset_eV": 1.6, "conduction_offset_eV": -0.89, "work_of_separation_J_per_m2": 0.48, "shortest_distance_across_A": 2.23, "interface_dipole_eV": 0.65, "alignment": "straddling (type I), with the lower conduction edge in Cu₂HgSiTe₄ and the higher valence edge in Cu₂HgSiTe₄"}, "standard_errors": {}, "definitions": {"valence_offset_eV": "The film's valence edge less the substrate's.", "conduction_offset_eV": "The film's conduction edge less the substrate's.", "work_of_separation_J_per_m2": "The energy to part the interface into two relaxed slabs, with the film still strained.", "shortest_distance_across_A": "The shortest distance between an atom of the substrate and one of the film.", "interface_dipole_eV": "How far joining raises the film's levels against the substrate's, from where a common vacuum level puts them."}, "search": ["the learned potential PET-MAD, with D3's dispersion, relaxed 32 placings, and has a work of separation of 0.49 J/m² for this one", "NaYS₂ ends, before relaxing and in one cell of its face, in NaYS₂, NaYS₂ at 2.9 Å", "Cu₂HgSiTe₄ ends, before relaxing and in one cell of its face, in Cu, Te₂ at 1.4 Å, HgSi at 2.9 Å (the cut goes through a plane of Cu₂, and leaves it partly filled, with Cu)"], "other_endings": [], "bonding": "shortest distance across 2.23 Å (Cu–S, the film's atom first); contacts within 1.17 times their covalent radii and 0.7 Å of both atoms' shortest: Cu–S 2.5 per nm² at 2.23–2.29 Å, Te–Na 1.3 per nm² at 3.26–3.29 Å, Te–Y 2.5 per nm² at 3.30–3.55 Å", "structure": {"cell_A": [[3.959, 7.992, 0.0], [-15.835, 7.992, 0.0], [0.0, 0.0, 53.76]], "symbols": "S Na Y S S Na Y S S Na Y S S Na Y S S Na Y S S Na Y S S Na Y S S Na Y S S Na Y S S Na Y S S Na Y S S Na Y S S Na Y S S Na Y S S Na Y S S Na Y S S Na Y S S Na Y S S Na Y S S Na Y S S Na Y S S Na Y S S Na Y S S Na Y S S Na Y S S Na Y S S Na Y S S Na Y S S Na Y S S Na Y S S Na Y S S Na Y S S Na Y S S Na Y S S Na Y S Cu Te Te Hg Si Te Te Cu Cu Te Te Hg Si Te Te Cu Cu Te Te Hg Si Te Te Cu Cu Te Te Hg Si Te Te Cu Cu Te Te Hg Si Te Te Cu Cu Te Te Hg Si Te Te Cu Cu Te Te Hg Si Te Te Cu Cu Te Te Hg Si Te Te Cu Cu Te Te Hg Si Te Te Cu Cu Te Te Hg Si Te Te Cu Cu Te Te Hg Si Te Te Cu Cu Te Te Hg Si Te Te Cu Cu Te Te Hg Si Te Te Cu Cu Te Te Hg Si Te Te Cu Cu Te Te Hg Si Te Te Cu Cu Te Te Hg Si Te Te Cu", "substrate_atoms": 140, "positions_from_the_learned_potential_A": [[-9.89, 14.34, 6.73], [-7.91, 12.24, 6.86], [-7.92, 8.12, 7.02], [-9.9, 10.04, 6.93], [-7.92, 8.28, 9.66], [-9.9, 14.16, 9.65], [-9.9, 10.2, 9.66], [-7.92, 12.08, 9.75], [-9.9, 10.24, 12.42], [-7.92, 8.14, 12.49], [-7.92, 12.14, 12.49], [-9.9, 14.03, 12.57], [-7.92, 12.2, 15.24], [-9.9, 10.1, 15.31], [-9.9, 14.1, 15.31], [-7.92, 8.0, 15.38], [-9.9, 14.16, 18.05], [-7.92, 12.06, 18.12], [-7.92, 8.07, 18.12], [-9.9, 9.96, 18.19], [-7.91, 8.12, 20.86], [-9.91, 14.01, 20.9], [-9.9, 9.99, 20.94], [-7.94, 11.89, 20.93], [-9.86, 10.09, 23.74], [-11.83, 7.89, 23.74], [-11.84, 12.14, 23.75], [-9.87, 13.88, 23.68], [-9.89, 6.35, 6.73], [-7.91, 4.25, 6.86], [-3.96, 8.12, 7.02], [-5.94, 10.04, 6.93], [-3.96, 8.28, 9.66], [-9.9, 6.17, 9.65], [-5.94, 10.2, 9.66], [-7.92, 4.09, 9.75], [-5.94, 10.24, 12.42], [-3.96, 8.14, 12.49], [-7.92, 4.14, 12.49], [-9.9, 6.04, 12.57], [-7.92, 4.21, 15.24], [-5.94, 10.1, 15.31], [-9.9, 6.11, 15.31], [-3.96, 8.0, 15.38], [-9.9, 6.17, 18.05], [-7.92, 4.07, 18.12], [-3.96, 8.07, 18.12], [-5.94, 9.96, 18.19], [-3.96, 8.11, 20.87], [-9.9, 6.02, 20.88], [-5.93, 10.0, 20.91], [-3.95, 11.92, 20.93], [-5.93, 10.17, 23.61], [-7.91, 7.95, 23.79], [-7.9, 12.1, 23.56], [-9.9, 5.86, 23.68], [-5.94, 6.35, 6.73], [-3.96, 4.25, 6.86], [0.0, 8.12, 7.02], [-1.98, 10.04, 6.93], [0.0, 8.28, 9.66], [-5.94, 6.17, 9.65], [-1.98, 10.2, 9.66], [-3.96, 4.09, 9.75], [-1.98, 10.24, 12.42], [-0.0, 8.14, 12.49], [-3.96, 4.14, 12.49], [-5.94, 6.04, 12.57], [-3.96, 4.21, 15.24], [-1.98, 10.1, 15.31], [-5.94, 6.11, 15.31], [-0.0, 8.0, 15.38], [-5.94, 6.17, 18.05], [-3.96, 4.07, 18.12], [-0.0, 8.07, 18.12], [-1.98, 9.96, 18.19], [-0.0, 8.12, 20.85], [-5.92, 6.03, 20.93], [-1.97, 10.01, 20.92], [-3.96, 3.94, 21.06], [-2.05, 10.09, 23.62], [-4.01, 8.01, 23.79], [-7.96, 4.05, 23.56], [-5.93, 5.88, 23.86], [1.98, 6.35, 6.73], [-11.87, 12.24, 6.86], [-11.87, 8.12, 7.02], [-13.86, 10.04, 6.93], [-11.88, 8.28, 9.66], [1.98, 6.17, 9.65], [-13.86, 10.2, 9.66], [-11.88, 12.08, 9.75], [-13.86, 10.24, 12.42], [-11.88, 8.14, 12.49], [-11.88, 12.14, 12.49], [1.98, 6.04, 12.57], [-11.88, 12.2, 15.24], [-13.86, 10.1, 15.31], [1.98, 6.11, 15.31], [-11.88, 8.0, 15.38], [1.98, 6.17, 18.05], [-11.88, 12.06, 18.12], [-11.88, 8.07, 18.12], [-13.86, 9.96, 18.19], [-11.88, 8.13, 20.86], [1.97, 6.0, 20.92], [-13.87, 10.01, 20.97], [-11.88, 11.86, 21.04], [-13.8, 10.1, 23.82], [-11.93, 15.87, 23.66], [0.01, 4.01, 23.9], [1.99, 5.87, 23.69], [-1.98, 6.35, 6.73], [0.0, 4.25, 6.86], [0.0, 0.13, 7.02], [-1.98, 2.05, 6.93], [0.0, 0.29, 9.66], [-1.98, 6.17, 9.65], [-1.98, 2.21, 9.66], [-0.0, 4.09, 9.75], [-1.98, 2.25, 12.42], [-0.0, 0.15, 12.49], [-0.0, 4.14, 12.49], [-1.98, 6.04, 12.57], [-0.0, 4.21, 15.24], [-1.98, 2.11, 15.31], [-1.98, 6.11, 15.31], [-0.0, 0.01, 15.38], [-1.98, 6.17, 18.05], [-0.0, 4.07, 18.12], [-0.0, 0.07, 18.12], [-1.98, 1.97, 18.19], [0.0, 0.14, 20.85], [-1.97, 6.01, 20.98], [-1.98, 2.04, 20.95], [0.01, 3.9, 21.13], [-2.01, 2.07, 23.64], [0.02, 7.96, 23.68], [-4.01, 3.91, 23.78], [-2.03, 5.8, 23.96], [-12.8, 12.9, 47.0], [-7.7, 12.61, 47.03], [-11.97, 15.18, 47.03], [-9.85, 13.87, 45.56], [-11.82, 9.88, 45.4], [-12.72, 8.04, 43.89], [-10.91, 11.73, 43.89], [-14.78, 8.88, 42.59], [-10.83, 6.89, 42.61], [-11.64, 14.78, 41.32], [-8.04, 12.98, 41.33], [-11.82, 9.88, 39.78], [-9.84, 13.88, 39.76], [-10.75, 12.05, 38.22], [-12.89, 7.72, 38.22], [-12.81, 12.88, 36.92], [-8.85, 10.89, 36.94], [-7.68, 12.79, 35.65], [-12.0, 14.98, 35.66], [-9.84, 13.88, 34.11], [-11.82, 9.88, 34.08], [-12.72, 8.06, 32.55], [-10.91, 11.71, 32.55], [-14.78, 8.88, 31.25], [-10.83, 6.89, 31.26], [-11.68, 14.81, 29.92], [-8.04, 12.97, 29.91], [-11.88, 9.76, 28.4], [-9.87, 13.89, 28.37], [-10.85, 12.01, 26.92], [-12.89, 7.68, 26.8], [-9.11, 10.42, 25.88], [-4.89, 8.9, 47.0], [0.22, 8.62, 47.03], [-4.05, 11.19, 47.03], [-1.93, 9.88, 45.56], [-3.9, 5.89, 45.4], [-4.81, 4.04, 43.89], [-2.99, 7.73, 43.89], [-6.87, 4.89, 42.59], [-2.91, 2.89, 42.61], [-3.72, 10.79, 41.32], [-0.12, 8.98, 41.33], [-3.9, 5.89, 39.78], [-1.92, 9.88, 39.76], [-2.83, 8.06, 38.22], [-4.97, 3.72, 38.22], [-4.89, 8.88, 36.92], [-0.93, 6.89, 36.94], [0.24, 8.79, 35.65], [-4.08, 10.98, 35.66], [-1.92, 9.88, 34.11], [-3.9, 5.89, 34.08], [-4.81, 4.06, 32.55], [-2.99, 7.72, 32.55], [-6.87, 4.89, 31.25], [-2.91, 2.89, 31.26], [-3.74, 10.81, 29.92], [-0.07, 8.96, 29.94], [-3.82, 6.02, 28.39], [-1.89, 9.89, 28.42], [-2.78, 8.13, 26.82], [-4.86, 3.75, 26.95], [-1.2, 6.28, 25.97], [-2.91, 2.91, 47.0], [-13.63, 10.61, 47.03], [-2.07, 5.19, 47.03], [0.05, 3.88, 45.56], [2.04, 7.89, 45.4], [1.13, 6.04, 43.89], [-1.01, 1.74, 43.89], [-0.93, 6.89, 42.59], [-12.8, 12.88, 42.61], [-1.74, 4.79, 41.32], [-13.98, 10.98, 41.33], [2.04, 7.89, 39.78], [0.06, 3.89, 39.76], [-0.85, 2.06, 38.22], [0.97, 5.72, 38.22], [-2.91, 2.89, 36.92], [-14.78, 8.89, 36.94], [-13.61, 10.79, 35.65], [-2.1, 4.99, 35.66], [0.06, 3.89, 34.11], [2.04, 7.89, 34.08], [1.13, 6.06, 32.55], [-1.01, 1.72, 32.55], [-0.93, 6.89, 31.25], [-12.8, 12.88, 31.26], [-1.77, 4.81, 30.03], [-13.93, 10.96, 30.04], [2.04, 7.89, 28.24], [0.07, 3.88, 28.55], [-0.86, 2.25, 26.86], [1.02, 5.51, 26.87], [-14.49, 9.48, 25.87], [-10.82, 6.9, 47.0], [-5.72, 6.62, 47.03], [-9.99, 9.19, 47.03], [-7.87, 7.88, 45.56], [-5.88, 11.88, 45.4], [-6.79, 10.03, 43.89], [-8.93, 5.73, 43.89], [-8.85, 10.88, 42.59], [-4.89, 8.89, 42.61], [-9.66, 8.79, 41.32], [-6.06, 6.99, 41.33], [-5.88, 11.88, 39.78], [-7.86, 7.89, 39.76], [-8.77, 6.06, 38.22], [-6.95, 9.71, 38.22], [-10.83, 6.89, 36.92], [-6.87, 4.89, 36.94], [-5.7, 6.79, 35.65], [-10.02, 8.98, 35.66], [-7.86, 7.89, 34.11], [-5.88, 11.88, 34.08], [-6.79, 10.05, 32.55], [-8.93, 5.72, 32.55], [-8.85, 10.88, 31.25], [-4.89, 8.89, 31.26], [-9.68, 8.81, 30.01], [-6.01, 6.97, 30.01], [-5.9, 11.87, 28.21], [-7.86, 7.87, 28.51], [-8.82, 6.2, 26.86], [-6.93, 9.55, 26.83], [-6.59, 5.37, 25.96]], "relaxed_positions_A": [[-9.89, 14.34, 6.73], [-7.91, 12.24, 6.86], [-7.92, 8.12, 7.02], [-9.9, 10.04, 6.93], [-7.92, 8.28, 9.66], [-9.9, 14.16, 9.65], [-9.9, 10.2, 9.66], [-7.92, 12.08, 9.75], [-9.9, 10.24, 12.42], [-7.92, 8.14, 12.49], [-7.92, 12.14, 12.49], [-9.9, 14.03, 12.57], [-7.92, 12.2, 15.24], [-9.9, 10.1, 15.31], [-9.9, 14.1, 15.31], [-7.92, 8.0, 15.38], [-9.9, 14.16, 18.05], [-7.92, 12.06, 18.12], [-7.92, 8.07, 18.12], [-9.9, 9.96, 18.19], [-7.91, 8.11, 20.86], [-9.92, 14.01, 20.89], [-9.9, 9.99, 20.94], [-7.94, 11.89, 20.92], [-9.86, 10.09, 23.75], [-11.83, 7.89, 23.73], [-11.83, 12.14, 23.75], [-9.87, 13.88, 23.66], [-9.89, 6.35, 6.73], [-7.91, 4.25, 6.86], [-3.96, 8.12, 7.02], [-5.94, 10.04, 6.93], [-3.96, 8.28, 9.66], [-9.9, 6.17, 9.65], [-5.94, 10.2, 9.66], [-7.92, 4.09, 9.75], [-5.94, 10.24, 12.42], [-3.96, 8.14, 12.49], [-7.92, 4.14, 12.49], [-9.9, 6.04, 12.57], [-7.92, 4.21, 15.24], [-5.94, 10.1, 15.31], [-9.9, 6.11, 15.31], [-3.96, 8.0, 15.38], [-9.9, 6.17, 18.05], [-7.92, 4.07, 18.12], [-3.96, 8.07, 18.12], [-5.94, 9.96, 18.19], [-3.96, 8.11, 20.86], [-9.9, 6.02, 20.88], [-5.94, 9.99, 20.91], [-3.95, 11.92, 20.92], [-5.93, 10.17, 23.6], [-7.91, 7.95, 23.81], [-7.9, 12.11, 23.56], [-9.9, 5.86, 23.66], [-5.94, 6.35, 6.73], [-3.96, 4.25, 6.86], [0.0, 8.12, 7.02], [-1.98, 10.04, 6.93], [0.0, 8.28, 9.66], [-5.94, 6.17, 9.65], [-1.98, 10.2, 9.66], [-3.96, 4.09, 9.75], [-1.98, 10.24, 12.42], [0.0, 8.14, 12.49], [-3.96, 4.14, 12.49], [-5.94, 6.04, 12.57], [-3.96, 4.21, 15.24], [-1.98, 10.1, 15.31], [-5.94, 6.11, 15.31], [0.0, 8.0, 15.38], [-5.94, 6.17, 18.05], [-3.96, 4.07, 18.12], [0.0, 8.07, 18.12], [-1.98, 9.96, 18.19], [-0.0, 8.12, 20.84], [-5.92, 6.03, 20.93], [-1.97, 10.01, 20.92], [-3.96, 3.94, 21.06], [-2.04, 10.1, 23.62], [-4.0, 8.0, 23.78], [-7.96, 4.04, 23.56], [-5.94, 5.88, 23.86], [1.98, 6.35, 6.73], [-11.87, 12.24, 6.86], [-11.87, 8.12, 7.02], [-13.86, 10.04, 6.93], [-11.88, 8.28, 9.66], [1.98, 6.17, 9.65], [-13.86, 10.2, 9.66], [-11.88, 12.08, 9.75], [-13.86, 10.24, 12.42], [-11.88, 8.14, 12.49], [-11.88, 12.14, 12.49], [1.98, 6.04, 12.57], [-11.88, 12.2, 15.24], [-13.86, 10.1, 15.31], [1.98, 6.11, 15.31], [-11.88, 8.0, 15.38], [1.98, 6.17, 18.05], [-11.88, 12.06, 18.12], [-11.88, 8.07, 18.12], [-13.86, 9.96, 18.19], [-11.88, 8.13, 20.86], [1.97, 6.0, 20.92], [-13.87, 10.01, 20.97], [-11.87, 11.86, 21.04], [-13.8, 10.1, 23.82], [-11.93, 15.87, 23.67], [0.01, 4.0, 23.91], [1.99, 5.86, 23.67], [-1.98, 6.35, 6.73], [0.0, 4.25, 6.86], [0.0, 0.13, 7.02], [-1.98, 2.05, 6.93], [0.0, 0.29, 9.66], [-1.98, 6.17, 9.65], [-1.98, 2.21, 9.66], [-0.0, 4.09, 9.75], [-1.98, 2.25, 12.42], [0.0, 0.15, 12.49], [0.0, 4.14, 12.49], [-1.98, 6.04, 12.57], [0.0, 4.21, 15.24], [-1.98, 2.11, 15.31], [-1.98, 6.11, 15.31], [0.0, 0.01, 15.38], [-1.98, 6.17, 18.05], [0.0, 4.07, 18.12], [0.0, 0.07, 18.12], [-1.98, 1.97, 18.19], [0.0, 0.14, 20.84], [-1.96, 6.01, 20.99], [-1.97, 2.04, 20.95], [0.01, 3.91, 21.12], [-2.02, 2.07, 23.64], [0.02, 7.96, 23.69], [-4.01, 3.93, 23.78], [-2.02, 5.8, 23.96], [-12.8, 12.9, 47.03], [-7.69, 12.62, 47.05], [-11.97, 15.19, 47.06], [-9.85, 13.88, 45.59], [-11.82, 9.89, 45.43], [-12.72, 8.04, 43.92], [-10.91, 11.73, 43.92], [-14.78, 8.89, 42.62], [-10.82, 6.89, 42.64], [-11.63, 14.79, 41.35], [-8.04, 12.98, 41.36], [-11.82, 9.89, 39.81], [-9.83, 13.88, 39.79], [-10.74, 12.06, 38.25], [-12.88, 7.72, 38.25], [-12.8, 12.88, 36.95], [-8.84, 10.89, 36.97], [-7.68, 12.79, 35.68], [-12.0, 14.98, 35.68], [-9.84, 13.89, 34.14], [-11.81, 9.89, 34.11], [-12.72, 8.06, 32.57], [-10.9, 11.72, 32.57], [-14.78, 8.89, 31.28], [-10.82, 6.89, 31.29], [-11.68, 14.82, 29.96], [-8.03, 12.97, 29.94], [-11.88, 9.77, 28.44], [-9.86, 13.91, 28.4], [-10.86, 12.04, 26.93], [-12.89, 7.69, 26.82], [-9.17, 10.43, 25.9], [-4.88, 8.91, 47.03], [0.22, 8.62, 47.05], [-4.05, 11.19, 47.06], [-1.93, 9.88, 45.59], [-3.9, 5.89, 45.43], [-4.81, 4.05, 43.92], [-2.99, 7.74, 43.92], [-6.87, 4.89, 42.62], [-2.91, 2.9, 42.64], [-3.72, 10.79, 41.35], [-0.12, 8.99, 41.36], [-3.9, 5.89, 39.81], [-1.92, 9.89, 39.79], [-2.83, 8.06, 38.25], [-4.97, 3.72, 38.25], [-4.89, 8.89, 36.95], [-0.93, 6.89, 36.97], [0.24, 8.8, 35.68], [-4.08, 10.99, 35.68], [-1.92, 9.89, 34.14], [-3.9, 5.89, 34.11], [-4.81, 4.07, 32.57], [-2.99, 7.72, 32.57], [-6.87, 4.89, 31.28], [-2.91, 2.9, 31.29], [-3.74, 10.82, 29.95], [-0.07, 8.96, 29.97], [-3.82, 6.03, 28.43], [-1.9, 9.89, 28.44], [-2.79, 8.13, 26.84], [-4.84, 3.74, 26.97], [-1.22, 6.29, 25.99], [-2.9, 2.91, 47.03], [-13.63, 10.62, 47.05], [-2.07, 5.2, 47.06], [0.05, 3.89, 45.59], [2.04, 7.89, 45.43], [1.13, 6.04, 43.92], [-1.01, 1.74, 43.92], [-0.93, 6.89, 42.62], [-12.8, 12.89, 42.64], [-1.74, 4.8, 41.35], [-13.98, 10.99, 41.36], [2.04, 7.89, 39.81], [0.06, 3.89, 39.79], [-0.85, 2.07, 38.25], [0.97, 5.72, 38.25], [-2.91, 2.89, 36.95], [-14.78, 8.89, 36.97], [-13.61, 10.79, 35.68], [-2.1, 4.99, 35.68], [0.06, 3.9, 34.14], [2.04, 7.89, 34.11], [1.13, 6.06, 32.57], [-1.01, 1.73, 32.57], [-0.93, 6.89, 31.28], [-12.8, 12.89, 31.29], [-1.78, 4.81, 30.05], [-13.93, 10.96, 30.06], [2.04, 7.9, 28.3], [0.07, 3.89, 28.57], [-0.84, 2.24, 26.88], [1.0, 5.54, 26.9], [-14.47, 9.48, 25.89], [-10.82, 6.91, 47.03], [-5.71, 6.62, 47.05], [-9.99, 9.19, 47.06], [-7.87, 7.88, 45.59], [-5.88, 11.89, 45.43], [-6.78, 10.04, 43.92], [-8.93, 5.74, 43.92], [-8.84, 10.89, 42.62], [-4.89, 8.89, 42.64], [-9.65, 8.8, 41.35], [-6.06, 6.99, 41.36], [-5.88, 11.89, 39.81], [-7.86, 7.89, 39.79], [-8.76, 6.06, 38.25], [-6.95, 9.72, 38.25], [-10.82, 6.89, 36.95], [-6.86, 4.9, 36.97], [-5.7, 6.8, 35.68], [-10.02, 8.99, 35.68], [-7.86, 7.89, 34.14], [-5.88, 11.89, 34.11], [-6.78, 10.06, 32.57], [-8.93, 5.72, 32.57], [-8.84, 10.89, 31.28], [-4.89, 8.89, 31.29], [-9.69, 8.81, 30.04], [-6.01, 6.98, 30.04], [-5.9, 11.87, 28.26], [-7.86, 7.88, 28.53], [-8.76, 6.17, 26.88], [-6.98, 9.57, 26.84], [-6.52, 5.37, 25.98]], "largest_force_eV_per_A": 0.021}, "notes_on_the_results": {"known_limit": "Our DFT code often warns that a k-mesh, which is shifted off Γ, lacks the crystal's symmetry. For 107 bulk crystals with that warning, the HSE06 gaps were within 0.1 eV of VASP's. Its effect on the slabs is untested. ", "warnings": ["Cu₂HgSiTe₄'s bare levels, and so the dipole, are those of its partly filled plane, and may be far from a real surface's. So may the line-up, where the crystals hardly bond.", "Alone, the slab of Cu₂HgSiTe₄ has rearranged, moving an atom of Cu by 1.2 Å. Its bare levels are that slab's, and the work is measured against it."]}, "run_times": ["structure search with the learned potential PET-MAD and D3 (268 atoms): 424 s on 16 vCPUs (AMD EPYC).", "r²SCAN+rVV10 potentials and edges of a bulk crystal in our DFT code, 2 runs (4 to 8 atoms): 6 to 10 s each on 16 vCPUs (AMD EPYC).", "HSE06 band edges of a bulk crystal in our DFT code, 2 runs (4 to 8 atoms): 6 to 24 s each on 16 vCPUs (AMD EPYC).", "r²SCAN+rVV10 relaxation of a slab in our DFT code, 3 runs (128 to 268 atoms): 55 to 917 s each on 16 vCPUs (AMD EPYC).", "r²SCAN+rVV10 single point of a slab in our DFT code (268 atoms): 715 s on 60 vCPUs (AMD EPYC).", "r²SCAN+rVV10 single point of a slab in our DFT code, 2 runs (128 to 140 atoms): 102 to 224 s each on 16 vCPUs (AMD EPYC)."]}